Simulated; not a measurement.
{"subject": "Diffusion of Sb in place of Si, with one Si vacancy, along the (112)[1-10] symmetric tilt boundary of WSi2 (C11b)", "series": ["Vacancies, alone or with a guest, diffusing along the (112)[1-10] symmetric tilt boundary of WSi2 (C11b), in which the moving element changes", "Diffusion of Sb in place of Si, with one Si vacancy, along grain boundaries of WSi2 (C11b), in which the boundary changes"], "method": "Plane-wave PAW r²SCAN, at a cutoff of 330 eV, with no spin–orbit coupling, zero-point energy, tunnelling or entropy. The periodic cell has 168 sites and one defect, 9.1 Å from its images. Its size is fixed, as are the atoms at its second boundary, 14.1 Å away. The perfect crystal's cell has 81 sites, and meshes that are about as dense. A learned potential proposed the defect's forms and the hops between them, some of several atoms at once, within about 4.5 Å of the boundary. An optimiser of ours then relaxed on r²SCAN's forces the forms that might be lowest, and the forms and saddles of the lowest routes, aiming at 0.03 eV/Å, on 5 k-points and with a Gaussian smearing of 0.25 eV. Those runs had no spin. It passed by those of the host's hops that the potential, corrected by the case's DFT results, put about 0.3 eV or more under their route's top. For some lesser hop it found only a path that stays under the route's top, and no saddle. Hops in which atoms pass from site to site in a ring round the cell, or that take an antisite about half its width from the rest of the defect, were left out. Each relaxed hop was traced from end to end, in steps that move no atom by more than about 1 Å, so a short one may have no points but its ends and its top. No frequencies were calculated. Each energy is a single point on 24 k-points, with a search for lower electronic states, extrapolated from a smearing of 0.15 eV. There the program solves a few k-points and interpolates to the rest, and the search's trials take a coarser mesh. The other methods are such single points on r²SCAN's deciding structures, on 24 k-points, scaled to their own volume of WSi2: PBEsol (330 eV, lengths × 0.9988) and RPBE (330 eV, lengths × 1.011). Lengths, charges and moments are r²SCAN's. A route is a chain of hops that carries Sb on without end, at least partly along the named direction, and its migration barrier is its highest point over that defect's lowest form. A guest and its vacancy or extra atom travel together, within about half the cell's width, so routes on which they part are left out. Of the host's atoms only Si was sent from site to site, so forms and routes with antisites weren't sought, though any that turned up count. They could raise or lower the barrier. Each migration barrier counts from the lowest state in its own cell, so where the boundary binds the mover it can have a higher one than the crystal and still carry more.", "known_errors": "In random cases without a gap, a second search, twice as hard and on another potential, changed the easiest direction's value by 0.03 eV on average (2% of the mean value), and by over 0.1 eV in 4 of 32, and the other direction's by 0.02 eV on average (1% of the mean value), and by over 0.1 eV in 3 of 32. In tests, mostly of metals' grain boundaries, a new search in a cell of about twice the area changed the easiest direction's value by 0.15 eV on average (8% of the mean value), and by over 0.1 eV in 7 of 12, and the other direction's by 0.13 eV on average (6% of the mean value), and by over 0.1 eV in 3 of 11. One ordered boundary or interface at 0 K isn't a real one, which is more disordered and has many routes. In MoSi2 and WSi2 a defect's energy can converge slowly with the cell's size. So a weak binding's sign may differ at a lower coverage. For Si sites at this twin the two cells' errors mostly cancel, so the perfect crystal's usual cell is kept. ", "lab_check": "Too few measurements could be compared to pass or fail our migration barriers in conducting compounds. The mean error of r²SCAN was 1.56 eV for 3 loosely measured activation energies of guests in films of TiN (205% of their size, with all of ours too high). Such measurements disagree widely, and a film may have open gaps between its grains.", "clean_boundary": {"method": "r²SCAN", "crystal": "C11b", "disorientation_deg": 60.27, "energy_J_m2": 1.663, "excess_volume_A": 0.39, "work_of_separation_J_m2": 3.43, "roomiest_hole_radius_A": 2.3, "roomiest_hole_radius_in_the_bulk_A": 1.74, "repeat_in_coincidence_cells": 1, "found_by": "A search of 8,055 trials on interatomic potentials, ranked by the learned PET-MAD, varied the grains' slide, the boundary's number of atoms and its repeat, at the crystal's composition. r²SCAN relaxed the lowest candidates, and this is the lowest of those that ended soundly, or the simplest that ties with it. Another form lies within 3% of its energy."}, "in_the_perfect_crystal": [{"defect": "Sb in place of Si, with one Si vacancy", "searched": {"PET-MAD": {"starts": 42, "forms": 11, "paths": 14}, "r²SCAN": {"forms": 3, "paths": 2}}, "forms": [{"form": "A", "Sb": {"neighbours_A": {"W": [2.65, 2.65, 2.65, 2.65, 2.78], "Si": [2.78, 2.78, 2.78, 2.78, 3.23, 3.23, 3.23, 3.23]}, "next_atom_beyond_those_A": 3.99, "Voronoi_volume_A3": 16.4, "from_the_nearest_Si_site_A": 0.17, "Bader_charge_e": -0.1}, "emptiest_Si_site_before_it_was_emptied": {"neighbours_A": {"Si": [2.58, 2.63, 2.63, 2.63, 2.63, 3.21, 3.21, 3.21, 3.21], "W": [2.61, 2.61, 2.61, 2.61, 2.61]}, "next_atom_beyond_those_A": 4.12, "Voronoi_volume_A3": 13.4}, "nearest_atom_to_that_site_now_A": 2.41, "Sb_to_that_A": 2.41, "over_the_lowest_form_eV": {"r²SCAN": 0.0}}, {"form": "B", "Sb": {"neighbours_A": {"W": [2.61, 2.62, 2.73, 2.73, 2.87], "Si": [2.66, 2.67, 2.76, 2.82, 3.02, 3.02, 3.37, 3.37]}, "next_atom_beyond_those_A": 4.0, "Voronoi_volume_A3": 16.2, "from_the_nearest_Si_site_A": 0.25, "Bader_charge_e": 0.01}, "emptiest_Si_site_before_it_was_emptied": {"neighbours_A": {"Si": [2.58, 2.63, 2.63, 2.63, 2.63, 3.21, 3.21, 3.21, 3.21], "W": [2.61, 2.61, 2.61, 2.61, 2.61]}, "next_atom_beyond_those_A": 4.12, "Voronoi_volume_A3": 13.4}, "nearest_atom_to_that_site_now_A": 2.38, "Sb_to_that_A": 2.38, "over_the_lowest_form_eV": {"r²SCAN": 0.13}}, {"form": "C", "Sb": {"neighbours_A": {"W": [2.65, 2.67, 2.67, 2.71, 2.71], "Si": [2.67, 2.68, 2.7, 2.74, 2.74, 3.23, 3.23, 3.34]}, "next_atom_beyond_those_A": 4.02, "Voronoi_volume_A3": 14.7, "from_the_nearest_Si_site_A": 0.07, "Bader_charge_e": -0.09}, "emptiest_Si_site_before_it_was_emptied": {"neighbours_A": {"Si": [2.58, 2.63, 2.63, 2.63, 2.63, 3.21, 3.21, 3.21, 3.21], "W": [2.61, 2.61, 2.61, 2.61, 2.61]}, "next_atom_beyond_those_A": 4.12, "Voronoi_volume_A3": 13.4}, "nearest_atom_to_that_site_now_A": 2.45, "Sb_to_that_A": 3.15, "over_the_lowest_form_eV": {"r²SCAN": 0.65}}], "main_hops": [{"hop": 1, "between_forms": ["B", "B"], "atoms_that_move_A": [["Sb", 2.14]], "Sb_at_the_top": {"neighbours_A": {"W": [2.47, 2.47], "Si": [2.71, 2.72, 2.72, 2.72]}, "next_atom_beyond_those_A": 3.22, "Voronoi_volume_A3": 17.8, "Bader_charge_e": 0.12}, "top_over_its_two_ends_eV": {"r²SCAN": [0.83, 0.83]}, "top_over_the_lowest_form_eV": {"r²SCAN": 0.96}}, {"hop": 2, "between_forms": ["B", "C"], "atoms_that_move_A": [["Si", 2.43]], "Si_at_the_top": {"neighbours_A": {"Si": [2.35, 2.45], "W": [2.38, 2.46, 2.67], "Sb": [2.81]}, "next_atom_beyond_those_A": 3.04, "Voronoi_volume_A3": 16.4, "Bader_charge_e": 0.02}, "top_over_its_two_ends_eV": {"r²SCAN": [0.93, 0.42]}, "top_over_the_lowest_form_eV": {"r²SCAN": 1.06}}], "lowest_route_in_any_direction": {"hops_in_a_repeat": 10, "repeat_A": 4.54, "highest_hop": 2, "migration_barrier_eV": {"r²SCAN": 1.06, "PBEsol": 1.06, "RPBE": 0.98}}}], "at_the_boundary": [{"defect": "Sb in place of Si, with one Si vacancy", "searched": {"PET-MAD": {"starts": 96, "forms": 77, "paths": 168}, "r²SCAN": {"forms": 20, "paths": 10, "further_tops_looked_at": 7}}, "forms": [{"form": "A", "Sb": {"height_A": 0.0, "neighbours_A": {"W": [2.74, 2.74, 3.04, 3.04, 3.24, 3.24], "Si": [2.88, 2.88, 2.89, 2.89, 3.39, 3.39]}, "next_atom_beyond_those_A": 3.7, "Voronoi_volume_A3": 19.8, "from_the_nearest_Si_site_A": 1.13}, "emptiest_Si_site_before_it_was_emptied": {"height_A": 1.12, "neighbours_A": {"Si": [2.24, 2.44, 2.61, 2.61, 3.0, 3.0], "W": [2.46, 2.56, 2.73, 2.73]}, "next_atom_beyond_those_A": 3.58, "Voronoi_volume_A3": 14.0}, "nearest_atom_to_that_site_now_A": 1.13, "Sb_to_that_A": 1.13, "over_the_lowest_form_eV": {"r²SCAN": 0.0}}, {"form": "B", "Sb": {"height_A": 1.27, "neighbours_A": {"W": [2.67, 2.68, 2.71, 2.86, 2.89], "Si": [2.73, 2.74, 2.8, 2.84, 3.11, 3.16]}, "next_atom_beyond_those_A": 3.52, "Voronoi_volume_A3": 17.0, "from_the_nearest_Si_site_A": 0.24, "Bader_charge_e": -0.11}, "emptiest_Si_site_before_it_was_emptied": {"height_A": 1.12, "neighbours_A": {"Si": [2.24, 2.44, 2.61, 2.61, 3.0, 3.0], "W": [2.46, 2.56, 2.73, 2.73]}, "next_atom_beyond_those_A": 3.58, "Voronoi_volume_A3": 14.0}, "nearest_atom_to_that_site_now_A": 1.76, "Sb_to_that_A": 2.39, "over_the_lowest_form_eV": {"r²SCAN": 1.39}}, {"form": "C", "Sb": {"height_A": 2.7, "neighbours_A": {"W": [2.66, 2.66, 2.7, 2.71, 2.79], "Si": [2.74, 2.76, 2.78, 2.79, 2.8, 3.0, 3.05, 3.25, 3.28]}, "next_atom_beyond_those_A": 4.05, "Voronoi_volume_A3": 15.0, "from_the_nearest_Si_site_A": 0.07}, "emptiest_Si_site_before_it_was_emptied": {"height_A": 1.12, "neighbours_A": {"Si": [2.24, 2.44, 2.61, 2.61, 3.0, 3.0], "W": [2.46, 2.56, 2.73, 2.73]}, "next_atom_beyond_those_A": 3.58, "Voronoi_volume_A3": 14.0}, "nearest_atom_to_that_site_now_A": 1.69, "Sb_to_that_A": 4.43, "over_the_lowest_form_eV": {"r²SCAN": 2.27}}, {"form": "D", "Sb": {"height_A": 1.04, "neighbours_A": {"Si": [2.36, 2.58, 2.8, 2.8, 3.08, 3.08], "W": [2.6, 2.61, 2.75, 2.75]}, "next_atom_beyond_those_A": 3.5, "Voronoi_volume_A3": 16.0, "from_the_nearest_Si_site_A": 0.11}, "emptiest_Si_site_before_it_was_emptied": {"height_A": 1.12, "neighbours_A": {"Si": [2.24, 2.44, 2.61, 2.61, 3.0, 3.0], "W": [2.46, 2.56, 2.73, 2.73]}, "next_atom_beyond_those_A": 3.58, "Voronoi_volume_A3": 14.0}, "nearest_atom_to_that_site_now_A": 1.7, "Sb_to_that_A": 4.54, "over_the_lowest_form_eV": {"r²SCAN": 2.64}}, {"form": "E", "Sb": {"height_A": 1.39, "neighbours_A": {"Si": [2.69, 2.69, 2.77, 2.84], "W": [2.7, 2.75, 2.75, 2.78, 2.79]}, "next_atom_beyond_those_A": 3.25, "Voronoi_volume_A3": 17.5, "from_the_nearest_Si_site_A": 0.18, "Bader_charge_e": -0.12}, "emptiest_Si_site_before_it_was_emptied": {"height_A": 2.76, "neighbours_A": {"W": [2.6, 2.6, 2.61, 2.63, 2.76], "Si": [2.6, 2.65, 2.65, 2.66, 2.74, 3.0, 3.0, 3.23, 3.23]}, "next_atom_beyond_those_A": 4.11, "Voronoi_volume_A3": 13.7}, "nearest_atom_to_that_site_now_A": 2.43, "Sb_to_that_A": 2.56, "over_the_lowest_form_eV": {"r²SCAN": 2.75}}, {"form": "F", "Sb": {"height_A": 2.6, "neighbours_A": {"W": [2.67, 2.72, 2.72, 2.75, 2.88], "Si": [2.71, 2.71, 2.76, 2.87, 2.87, 2.87, 3.38, 3.38]}, "next_atom_beyond_those_A": 4.0, "Voronoi_volume_A3": 16.4, "from_the_nearest_Si_site_A": 0.23, "Bader_charge_e": -0.07}, "emptiest_Si_site_before_it_was_emptied": {"height_A": 1.34, "neighbours_A": {"W": [2.59, 2.64, 2.64, 2.66, 2.76], "Si": [2.6, 2.61, 2.61, 2.68, 2.74]}, "next_atom_beyond_those_A": 3.4, "Voronoi_volume_A3": 14.6}, "nearest_atom_to_that_site_now_A": 2.38, "Sb_to_that_A": 2.51, "over_the_lowest_form_eV": {"r²SCAN": 3.34}}, {"form": "G", "Sb": {"height_A": 2.74, "neighbours_A": {"W": [2.65, 2.66, 2.66, 2.75, 2.84], "Si": [2.72, 2.76, 2.76, 2.83, 2.83, 3.07, 3.07, 3.28, 3.28]}, "next_atom_beyond_those_A": 4.04, "Voronoi_volume_A3": 15.2, "from_the_nearest_Si_site_A": 0.05, "Bader_charge_e": -0.04}, "emptiest_Si_site_before_it_was_emptied": {"height_A": 2.76, "neighbours_A": {"W": [2.6, 2.6, 2.61, 2.63, 2.76], "Si": [2.6, 2.65, 2.65, 2.66, 2.74, 3.0, 3.0, 3.23, 3.23]}, "next_atom_beyond_those_A": 4.11, "Voronoi_volume_A3": 13.7}, "nearest_atom_to_that_site_now_A": 2.42, "Sb_to_that_A": 4.54, "over_the_lowest_form_eV": {"r²SCAN": 3.38}}], "main_hops": [{"hop": 1, "between_forms": ["D", "B"], "atoms_that_move_A": [["Si", 2.43], ["Sb", 2.35]], "Sb_at_the_top": {"height_A": 1.07, "neighbours_A": {"Si": [2.43, 2.61, 2.85, 3.05], "W": [2.56, 2.63, 2.77]}, "next_atom_beyond_those_A": 3.14, "Voronoi_volume_A3": 18.2, "Bader_charge_e": -0.12}, "top_over_its_two_ends_eV": {"r²SCAN": [0.61, 1.85]}, "top_over_the_lowest_form_eV": {"r²SCAN": 3.24}}, {"hop": 2, "between_forms": ["E", "F"], "atoms_that_move_A": [["Sb", 2.33]], "Sb_at_the_top": {"height_A": 2.02, "neighbours_A": {"W": [2.55, 2.58, 3.06, 3.08], "Si": [2.6, 2.68, 2.72, 2.91]}, "next_atom_beyond_those_A": 3.3, "Voronoi_volume_A3": 18.5, "Bader_charge_e": 0.1}, "top_over_its_two_ends_eV": {"r²SCAN": [1.59, 1.0]}, "top_over_the_lowest_form_eV": {"r²SCAN": 4.34}}, {"hop": 3, "between_forms": ["C", "G"], "atoms_that_move_A": [["Si", 2.47], ["Si", 2.47]], "Si_at_the_top": {"height_A": 2.07, "neighbours_A": {"W": [2.36, 2.36, 2.48, 2.51]}, "next_atom_beyond_those_A": 3.11, "Voronoi_volume_A3": 17.4, "Bader_charge_e": -0.02}, "top_over_its_two_ends_eV": {"r²SCAN": [2.13, 1.03]}, "top_over_the_lowest_form_eV": {"r²SCAN": 4.41}}], "lowest_route_along_[1-10]": {"hops_in_a_repeat": 8, "repeat_A": {"[1-10]": 4.54, "[11-1]": 0.0}, "highest_hop": 1, "migration_barrier_eV": {"r²SCAN": 3.24, "PBEsol": 3.22, "RPBE": 2.99}}, "lowest_route_along_[11-1]": {"hops_in_a_repeat": 12, "repeat_A": {"[1-10]": 0.0, "[11-1]": 4.51}, "highest_hop": 3, "migration_barrier_eV": {"r²SCAN": 4.41, "PBEsol": 4.41, "RPBE": 4.09}}}], "result": {"in the perfect crystal": {"migration_barrier_eV": {"r²SCAN": 1.06, "PBEsol": 1.06, "RPBE": 0.98}}, "along [1-10]": {"migration_barrier_eV": {"r²SCAN": 3.24, "PBEsol": 3.22, "RPBE": 2.99}}, "along [11-1]": {"migration_barrier_eV": {"r²SCAN": 4.41, "PBEsol": 4.41, "RPBE": 4.09}}, "segregation_energy_eV_negative_if_bound": {"r²SCAN": -3.17, "PBEsol": -3.21, "RPBE": -2.95}, "easiest_top_over_the_lowest_state_in_the_perfect_crystal_eV": {"r²SCAN": 0.07, "PBEsol": 0.01, "RPBE": 0.04}, "easiest_direction_less_the_perfect_crystal_eV": {"r²SCAN": 2.18, "PBEsol": 2.16, "RPBE": 2.01}, "agreement": "The methods agree on the sign. In r²SCAN, PBEsol and RPBE the migration barrier is higher along the boundary. They span 0.17 eV, or 8% of the largest.", "with_the_segregation_energy_counted": {"about": "That difference plus the segregation energy is the change in the activation energy of the flux that this defect carries, while it's dilute and in equilibrium with the perfect crystal. A strongly bound one soon fills its sites, and then gains less. Another defect may carry more.", "easiest_direction_less_the_perfect_crystal_eV": {"r²SCAN": -0.99, "PBEsol": -1.05, "RPBE": -0.93}, "agreement": "The methods agree on the sign. In r²SCAN, PBEsol and RPBE that flux has a lower activation energy along the boundary. They span 0.12 eV, or 11% of the largest."}, "log10_rates": {"about": "The common logarithm of (kT/h) exp(−E/kT), per second, with that migration barrier as E. The prefactor is assumed, and entropies and correlation are left out, so it may be off by a few powers of ten. It's for a defect that is already there.", "at_100_C": {"easiest direction": {"r²SCAN": -30.9, "PBEsol": -30.6, "RPBE": -27.5, "spread": 3.4}, "perfect crystal": {"r²SCAN": -1.4, "PBEsol": -1.4, "RPBE": -0.3, "spread": 1.1}}, "at_400_C": {"easiest direction": {"r²SCAN": -11.1, "PBEsol": -11.0, "RPBE": -9.2, "spread": 1.9}, "perfect crystal": {"r²SCAN": 5.2, "PBEsol": 5.2, "RPBE": 5.8, "spread": 0.6}}}}, "structures": {"of": "Sb in place of Si, with one Si vacancy, at the boundary, relaxed in r²SCAN", "cell_A": [[9.0838, 0.0, 0.0], [4.5419, 9.0292, 0.0], [0.0, 0.0, 28.2656]], "boundary_at_z_A": 14.13, "symbols": "W W W W Si Si Si Si Si Si Si Si Si Si Si Si Si Si Si Si W W W W W W W W W W W W W W W W W W W W W W W W W W W W W W W W W W W W W W W W W W W W W W W W W W W W Si Si Si Si Si Si Si Si Si Si Si Si Si Si Si Si Si Si Si Si Si Si Si Si Si Si Si Si Si Si Si Si Si Si Si Si Si Si Si Si Si Si Si Si Si Si Si Si Si Si Si Si Si Si Si Si Si Si Si Si Si Si Si Si Si Si Si Si Si Si Si Si Si Si Si Si Si Si Si Si Si Si Si Si Si Si Si Si Si Si Si Si Si Si Sb", "lowest_form_A": [[1.14, 0.5, 0.0], [5.68, 0.5, 0.0], [5.68, 5.01, 0.0], [10.22, 5.01, 0.0], [3.41, 3.99, 1.12], [1.14, 2.72, 1.34], [1.14, 2.72, 26.92], [3.41, 3.99, 27.15], [7.95, 3.99, 1.12], [5.68, 2.72, 1.34], [5.68, 2.72, 26.92], [7.95, 3.99, 27.15], [7.95, 8.51, 1.12], [5.68, 7.23, 1.34], [5.68, 7.23, 26.92], [7.95, 8.51, 27.15], [12.49, 8.51, 1.12], [10.22, 7.23, 1.34], [10.22, 7.23, 26.92], [12.49, 8.51, 27.15], [3.41, 1.68, 2.22], [1.14, 2.81, 4.12], [3.41, 3.95, 6.12], [1.14, 0.56, 8.08], [3.41, 1.7, 10.06], [1.14, 2.83, 11.99], [3.41, 3.99, 14.13], [1.14, 2.83, 16.28], [3.41, 1.7, 18.2], [1.14, 0.56, 20.19], [3.41, 3.95, 22.14], [1.14, 2.81, 24.15], [3.4, 1.68, 26.05], [7.95, 1.68, 2.22], [5.68, 2.81, 4.11], [7.95, 3.95, 6.12], [5.68, 0.56, 8.04], [7.95, 1.7, 10.06], [5.68, 2.83, 11.92], [7.95, 3.99, 14.13], [5.68, 2.83, 16.35], [7.95, 1.7, 18.2], [5.68, 0.56, 20.22], [7.95, 3.95, 22.14], [5.68, 2.81, 24.16], [7.95, 1.68, 26.05], [7.95, 6.19, 2.22], [5.68, 7.32, 4.11], [7.95, 8.46, 6.12], [5.68, 5.08, 8.05], [7.96, 6.22, 10.04], [5.68, 7.3, 11.95], [8.13, 8.48, 14.13], [5.68, 7.3, 16.32], [7.96, 6.22, 18.22], [5.68, 5.08, 20.22], [7.95, 8.46, 22.14], [5.68, 7.32, 24.15], [7.95, 6.19, 26.05], [12.49, 6.19, 2.22], [10.22, 7.32, 4.11], [12.49, 8.46, 6.12], [10.22, 5.08, 8.05], [12.48, 6.22, 10.04], [10.22, 7.33, 11.93], [12.31, 8.48, 14.13], [10.22, 7.33, 16.34], [12.48, 6.22, 18.22], [10.22, 5.08, 20.22], [12.49, 8.46, 22.14], [10.22, 7.32, 24.16], [12.49, 6.19, 26.05], [1.14, 0.54, 2.78], [3.41, 3.94, 3.57], [3.41, 1.68, 4.78], [1.14, 0.55, 5.46], [1.14, 2.82, 6.75], [3.4, 1.68, 7.44], [3.4, 3.96, 8.74], [1.14, 2.81, 9.43], [1.14, 0.57, 10.74], [3.4, 3.97, 11.39], [3.44, 1.77, 12.79], [3.37, -0.54, 16.82], [3.44, 1.77, 15.48], [3.4, 3.97, 16.87], [1.14, 0.57, 17.53], [1.14, 2.81, 18.84], [3.4, 3.96, 19.53], [3.4, 1.68, 20.82], [1.14, 2.82, 21.52], [1.14, 0.55, 22.81], [3.4, 1.68, 23.49], [3.41, 3.94, 24.7], [1.14, 0.54, 25.49], [5.68, 0.54, 2.78], [7.95, 3.94, 3.57], [7.95, 1.68, 4.78], [5.68, 0.55, 5.44], [5.68, 2.82, 6.74], [7.95, 1.68, 7.44], [7.95, 3.96, 8.74], [5.68, 2.83, 9.39], [5.68, 0.55, 10.59], [7.95, 3.97, 11.39], [7.92, 1.77, 12.79], [5.68, 0.5, 13.0], [5.68, 0.5, 15.26], [7.92, 1.77, 15.48], [7.95, 3.97, 16.87], [5.68, 0.55, 17.67], [5.68, 2.83, 18.87], [7.95, 3.96, 19.53], [7.95, 1.68, 20.82], [5.68, 2.82, 21.53], [5.68, 0.55, 22.82], [7.95, 1.68, 23.49], [7.95, 3.94, 24.7], [5.68, 0.54, 25.49], [5.68, 5.06, 2.78], [7.95, 8.46, 3.57], [7.95, 6.2, 4.78], [5.68, 5.06, 5.44], [5.68, 7.34, 6.75], [7.95, 6.2, 7.44], [7.94, 8.48, 8.76], [5.68, 7.35, 9.42], [5.68, 5.11, 10.61], [7.92, 8.49, 11.45], [7.95, 6.3, 12.8], [5.68, 5.02, 13.02], [5.68, 5.02, 15.25], [7.95, 6.3, 15.46], [5.68, 5.11, 17.65], [5.68, 7.35, 18.85], [7.94, 8.48, 19.51], [7.95, 6.2, 20.83], [5.68, 7.34, 21.52], [5.68, 5.06, 22.82], [7.95, 6.2, 23.49], [7.95, 8.46, 24.7], [5.68, 5.06, 25.49], [10.22, 5.06, 2.78], [12.49, 8.46, 3.57], [12.49, 6.2, 4.78], [10.22, 5.06, 5.44], [10.22, 7.34, 6.74], [12.49, 6.2, 7.44], [12.49, 8.48, 8.76], [10.22, 7.33, 9.39], [10.22, 5.07, 10.6], [12.52, 8.49, 11.45], [12.48, 6.3, 12.8], [10.22, 5.03, 13.02], [10.22, 5.03, 15.25], [12.48, 6.3, 15.46], [12.52, 8.49, 16.82], [10.22, 5.07, 17.66], [10.22, 7.33, 18.88], [12.49, 8.48, 19.51], [12.49, 6.2, 20.83], [10.22, 7.34, 21.52], [10.22, 5.06, 22.82], [12.49, 6.2, 23.49], [12.49, 8.46, 24.7], [10.22, 5.06, 25.49], [1.13, 0.67, 14.13]], "top_of_the_easiest_route_A": [[1.14, 0.5, 0.0], [5.68, 0.5, 0.0], [5.68, 5.01, 0.0], [10.22, 5.01, 0.0], [3.41, 3.99, 1.12], [1.14, 2.72, 1.34], [1.14, 2.72, 26.92], [3.41, 3.99, 27.15], [7.95, 3.99, 1.12], [5.68, 2.72, 1.34], [5.68, 2.72, 26.92], [7.95, 3.99, 27.15], [7.95, 8.51, 1.12], [5.68, 7.23, 1.34], [5.68, 7.23, 26.92], [7.95, 8.51, 27.15], [12.49, 8.51, 1.12], [10.22, 7.23, 1.34], [10.22, 7.23, 26.92], [12.49, 8.51, 27.15], [3.4, 1.68, 2.2], [1.13, 2.82, 4.09], [3.4, 3.96, 6.09], [1.12, 0.58, 8.0], [3.39, 1.71, 9.96], [1.03, 2.94, 11.83], [3.4, 4.03, 14.21], [1.13, 2.78, 16.37], [3.42, 1.67, 18.26], [1.15, 0.54, 20.26], [3.41, 3.93, 22.17], [1.14, 2.79, 24.18], [3.41, 1.67, 26.06], [7.94, 1.68, 2.2], [5.67, 2.82, 4.09], [7.94, 3.96, 6.09], [5.67, 0.58, 8.02], [7.94, 1.72, 10.0], [5.71, 2.88, 11.89], [7.94, 3.99, 14.14], [5.7, 2.79, 16.35], [7.96, 1.66, 18.27], [5.68, 0.54, 20.25], [7.95, 3.93, 22.17], [5.68, 2.79, 24.18], [7.95, 1.67, 26.06], [7.94, 6.2, 2.2], [5.67, 7.33, 4.09], [7.94, 8.48, 6.09], [5.67, 5.1, 8.01], [7.93, 6.24, 10.0], [5.68, 7.36, 11.91], [8.05, 8.39, 14.3], [5.69, 7.29, 16.39], [7.96, 6.18, 18.26], [5.69, 5.05, 20.26], [7.96, 8.44, 22.17], [5.68, 7.31, 24.18], [7.95, 6.19, 26.06], [12.49, 6.2, 2.21], [10.21, 7.33, 4.09], [12.48, 8.47, 6.1], [10.21, 5.11, 8.01], [12.48, 6.23, 10.04], [10.2, 7.38, 11.94], [12.51, 8.49, 14.19], [10.23, 7.3, 16.37], [12.5, 6.18, 18.27], [10.23, 5.05, 20.26], [12.5, 8.44, 22.17], [10.22, 7.31, 24.18], [12.49, 6.19, 26.06], [1.13, 0.55, 2.76], [3.4, 3.95, 3.55], [3.4, 1.7, 4.76], [1.13, 0.56, 5.41], [1.13, 2.84, 6.71], [3.4, 1.71, 7.42], [3.4, 4.0, 8.74], [1.13, 2.86, 9.34], [1.09, 0.59, 10.53], [3.39, 3.87, 11.47], [5.07, 0.71, 12.89], [0.96, 0.43, 15.36], [3.45, 1.75, 15.47], [3.42, 3.93, 16.9], [1.17, 0.53, 17.73], [1.14, 2.8, 18.9], [3.42, 3.93, 19.56], [3.42, 1.66, 20.86], [1.14, 2.8, 21.56], [1.14, 0.53, 22.85], [3.41, 1.67, 23.51], [3.41, 3.93, 24.71], [1.14, 0.53, 25.51], [5.67, 0.55, 2.76], [7.94, 3.95, 3.55], [7.94, 1.7, 4.75], [5.67, 0.56, 5.42], [5.67, 2.84, 6.72], [7.94, 1.7, 7.4], [7.93, 3.98, 8.7], [5.66, 2.85, 9.36], [5.71, 0.6, 10.6], [7.92, 4.0, 11.35], [7.88, 1.77, 12.77], [5.77, 0.42, 15.12], [7.93, 1.78, 15.43], [7.96, 3.92, 16.91], [5.68, 0.54, 17.64], [5.69, 2.79, 18.9], [7.96, 3.93, 19.57], [7.96, 1.66, 20.86], [5.68, 2.8, 21.55], [5.68, 0.53, 22.84], [7.95, 1.67, 23.51], [7.95, 3.93, 24.71], [5.68, 0.53, 25.51], [5.67, 5.06, 2.76], [7.94, 8.47, 3.55], [7.94, 6.21, 4.75], [5.67, 5.07, 5.42], [5.67, 7.35, 6.71], [7.94, 6.22, 7.4], [7.94, 8.49, 8.68], [5.66, 7.35, 9.37], [5.65, 5.11, 10.58], [7.95, 8.46, 11.26], [7.94, 6.31, 12.81], [5.65, 5.04, 13.01], [5.68, 4.99, 15.26], [7.96, 6.22, 15.53], [7.96, 8.46, 16.91], [5.68, 5.03, 17.7], [5.69, 7.3, 18.92], [7.96, 8.45, 19.56], [7.96, 6.18, 20.86], [5.68, 7.32, 21.56], [5.68, 5.04, 22.85], [7.95, 6.19, 23.51], [7.95, 8.45, 24.71], [5.68, 5.05, 25.51], [10.22, 5.06, 2.76], [12.48, 8.47, 3.55], [12.48, 6.21, 4.76], [10.21, 5.08, 5.42], [10.21, 7.35, 6.72], [12.48, 6.22, 7.42], [12.48, 8.49, 8.73], [10.21, 7.36, 9.38], [10.21, 5.14, 10.58], [12.48, 8.53, 11.48], [12.48, 6.31, 12.8], [10.23, 5.06, 13.01], [10.23, 4.98, 15.26], [12.5, 6.26, 15.46], [12.49, 8.44, 16.92], [10.23, 5.05, 17.69], [10.23, 7.31, 18.9], [12.5, 8.45, 19.57], [12.5, 6.18, 20.86], [10.23, 7.32, 21.55], [10.22, 5.04, 22.85], [12.5, 6.18, 23.51], [12.49, 8.45, 24.71], [10.22, 5.05, 25.51], [1.68, 0.79, 13.06]]}, "run_times": ["search for forms and paths on the learned potential PET-MAD (167 atoms): 1,086 s on 16 vCPUs (Intel Xeon).", "r²SCAN relaxations of forms, paths and saddles in the DFT code, 37 runs (80 to 167 atoms): 90 to 2,551 s each on 8 vCPUs (AMD EPYC, AMD EPYC 9755, Intel Xeon, Intel Xeon 6975P-C).", "search for forms and paths on the learned potential PET-MAD, 10 runs (80 to 167 atoms): 3 to 862 s each on 8 vCPUs (AMD EPYC, Intel Xeon).", "r²SCAN single point, with a search for lower electronic states, in the DFT code, 10 runs (167 atoms): 31 to 54 s each on one H100.", "PBEsol stresses of the perfect crystal, for its lattice, in the DFT code (3 atoms): 22 s on 16 vCPUs (AMD EPYC).", "PBEsol single point, with a search for lower electronic states, in the DFT code, 3 runs (167 atoms): 20 to 23 s each on one H100.", "RPBE stresses of the perfect crystal, for its lattice, in the DFT code (3 atoms): 25 s on 16 vCPUs (AMD EPYC).", "RPBE single point, with a search for lower electronic states, in the DFT code, 3 runs (167 atoms): 21 to 23 s each on one H100.", "r²SCAN single point, with a search for lower electronic states, in the DFT code (168 atoms): 41 s on one H200.", "PBEsol single point, with a search for lower electronic states, in the DFT code (168 atoms): 23 s on one H200.", "RPBE single point, with a search for lower electronic states, in the DFT code (168 atoms): 29 s on one H200.", "r²SCAN single point, with a search for lower electronic states, in the DFT code, 6 runs (80 to 81 atoms): 165 to 381 s each on 8 vCPUs (AMD EPYC, Intel Xeon).", "PBEsol single point, with a search for lower electronic states, in the DFT code, 3 runs (80 to 81 atoms): 87 to 89 s each on 8 vCPUs (AMD EPYC).", "RPBE single point, with a search for lower electronic states, in the DFT code, 3 runs (80 to 81 atoms): 119 to 145 s each on 8 vCPUs (AMD EPYC, Intel Xeon)."]}